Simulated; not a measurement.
{"series": "Single impacts of H at 25 eV on bare Cu(111), along the normal", "what_changes": "the aim", "about": "These values are gathered from the members' own records, and the series may have further members that aren't given here. A pair of members is compared in the methods that have both. The methods disagree on it if two put it in opposite orders, each by more than any stated margin, and it's otherwise too close to tell if one is within that margin. Signs are counted likewise. A percentage is null where the mean size is within the margin. Agreement between methods doesn't show that they're right.", "quantities": [{"quantity": "the greatest kinetic energy of any of the slab's atoms, in eV", "methods_and_checks": ["Each value is from one trajectory of a neutral atom into a slab at rest, by Born–Oppenheimer dynamics in VASP in the functional that is named. It hasn't been checked against measurements."], "members": [{"member": "a point 0.1 Å from the highest Cu atom", "note": "Its own record lists a doubt.", "r²SCAN": 1.52}, {"member": "point 1 of an evenly scattered sequence", "note": "Its own record lists a doubt.", "r²SCAN": 0.41}]}, {"quantity": "the potential energy at the step with the greatest force on the projectile, in eV", "methods_and_checks": ["Single points in VASP on structures from one r²SCAN trajectory for each member, counted from the slab at rest and the projectile far away. All the methods share those structures, and what an impact leaves is partly chance, so their agreement doesn't make a jump between members a trend. No such energy has been checked against a measurement."], "members": [{"member": "a point 0.1 Å from the highest Cu atom", "note": "Its own record lists a doubt.", "r²SCAN": 24.31, "r²SCAN+rVV10": 24.28, "PBEsol": 24.28, "RPBE": 24.82}, {"member": "point 1 of an evenly scattered sequence", "note": "Its own record lists a doubt.", "r²SCAN": 10.06, "r²SCAN+rVV10": 10.03, "PBEsol": 9.95, "RPBE": 10.53}], "agreement": {"margin": 0.2, "all methods": {"on_each_member's_sign": {"agree": 2, "disagree": 0}, "on_each_pair's_order": {"agree": 1, "disagree": 0}}, "r²SCAN+rVV10 against r²SCAN": {"on_each_member's_sign": {"agree": 2, "disagree": 0}, "on_each_pair's_order": {"agree": 1, "disagree": 0}, "mean_difference": -0.03, "mean_absolute_difference_as_percent_of_the_mean_size": 0.2, "mean_absolute_difference_in_changes_between_members_as_percent_of_their_mean_size": 0.0}, "PBEsol against r²SCAN": {"on_each_member's_sign": {"agree": 2, "disagree": 0}, "on_each_pair's_order": {"agree": 1, "disagree": 0}, "mean_difference": -0.07, "mean_absolute_difference_as_percent_of_the_mean_size": 0.4, "mean_absolute_difference_in_changes_between_members_as_percent_of_their_mean_size": 0.6}, "RPBE against r²SCAN": {"on_each_member's_sign": {"agree": 2, "disagree": 0}, "on_each_pair's_order": {"agree": 1, "disagree": 0}, "mean_difference": 0.49, "mean_absolute_difference_as_percent_of_the_mean_size": 2.9, "mean_absolute_difference_in_changes_between_members_as_percent_of_their_mean_size": 0.3}}}]}